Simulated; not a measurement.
{"material": "P6₃/mcm Hf₅Al₃N(0001) on C2/c PrNbO₄(22-1)", "family": "metals on semiconductors and insulators", "design": {"substrate": "PrNbO4", "film": "Hf5Al3N", "fit": 1}, "method": "One abrupt interface between two stoichiometric slabs in vacuum, at 0 K, with the film strained to the substrate. Indices are on the axes of each space group's standard setting. Each crystal was relaxed beforehand in r²SCAN+rVV10 in VASP. The learned potential PET-MAD ranked its faces and endings, and with D3 chose the arrangement, and but for magnetic metals and some other magnets set the film's thinning and inner displacements and each slab's far face, which DFT holds as they are. r²SCAN+rVV10 in our DFT code (PAW, 480 eV, dipole correction) relaxed up to 6 Å on each side of the interface, and the same atoms of each slab alone, for up to three pairs of endings. The values are those of the pair with the highest work of separation less the cost of its two cuts, which is the potential's less what the bare slabs gain in DFT. Band edges are those of the unstrained bulk crystals in HSE06, plus any spin–orbit shift from r²SCAN in VASP, lined up by the atoms' potentials in each slab's middle, and followed to the interface along any field there.", "check_against_measurements": {"summary": "The barriers were compared with published measurements on 249 pairs, whatever face was measured and with a pair's two barriers related by its measured gap, and were 0.45 eV off for electrons and 0.53 for holes (root mean square), with the largest misses on wide gaps. Their differences between two substrates under one metal beat predicting none, though for electrons only narrowly without the gaps of over 5 eV, but those between two metals on one substrate didn't: they were 0.44 eV off against 0.38, though 70% of those measured at 0.2 eV or more had the right sign. The works were compared with those of 62 pairs, mostly from liquid drops on ceramics or glass and then raised by 28% (the median by which the solid metals' calculated surface energies exceed their liquids' measured surface tensions), and were 0.76 J/m² too high on average, most of all on nitrides, SiC and diamond, and their differences were worse than predicting none (1.04 against 0.54 J/m²). The dipole is unchecked. Where two metals' barriers were calculated to differ by 0.65 eV or more, the measured difference was typically a third of that, so a ranking of metals is the calculation's, and may not hold in real contacts. The 25 electron barriers that were calculated at 0.6 eV or less, with 1.5 eV or more for holes, were 0.5 eV too low on average. About a fifth of the library was added after this comparison: most of its magnets, ordered alloys and semimetals, every crystal of over 24 atoms, and those with Pr, Nd or a noble gas. Eleven electron barriers with those metals, seven of them Cr's, were then 0.77 eV off, or 0.43 without Cr on BN, which was 2.2 eV too low. Three more were stopped unfinished.", "properties": {"electron barrier": {"bar": "missed, with an error in a change of substrate of 0.63 eV, against a bar of 0.40 and 1.31 for predicting no change", "least_change_taken_as_resolved": "0.65 eV"}, "hole barrier": {"bar": "missed, with an error in a change of substrate of 0.80 eV, against a bar of 0.40 and 1.71 for predicting no change", "least_change_taken_as_resolved": "0.8 eV"}}, "failed": {"a barrier's change between two metals on one substrate": "an error of 0.44 eV, against a bar of 0.40 and 0.38 for predicting no change", "work of separation": "an error in a change of 1.04 J/m², against a bar of 0.45 and 0.54 for predicting no change"}}, "known_limit": "Against measurements of liquid metals on crystals with a gap, this method's works of separation did worse than predicting no change. They are those of ideal, clean faces, and can be many times the measured ones, above all on diamond, SiC and nitrides.", "warnings": ["The 4f electrons of Pr are held in the core, as for a trivalent atom, by pslibrary's PAW files with an added f projector that was set by agreement with VASP.", "In real PrNbO₄, 4f levels can lie inside this gap, which may then be narrower by over 1 eV, with a higher valence edge, and neither code has them.", "Nothing tests how far the two crystals would react in time, or whether this interface could be grown. Other faces, endings or oxygen contents can give very different values."], "caution": "Some of these results are doubtful; see the notes after them.", "substrate": {"formula": "PrNbO4", "space_group": "C2/c", "lattice_lengths_A": [7.299, 11.378, 5.19], "face": "(22-1)", "cells_in_the_ending": 1, "outer_planes_before_relaxing": "O, O₃ at 1.1 Å, Pr₂Nb₂ at 1.7 Å, O₃ at 2.3 Å", "on_the_relaxed_bare_face": "each element's outermost atom lies at a depth of 0.0 Å for O, 1.6 Å for Nb and 1.8 Å for Pr", "hse06_gap_eV": 5.24, "r2scan_rvv10_gap_without_spin_orbit_coupling_eV": 4.17, "spin_orbit_coupling_included": true, "bare_ionisation_energy_eV": 7.8, "bare_electron_affinity_eV": 2.56}, "film": {"formula": "Hf5Al3N", "space_group": "P6_3/mcm", "lattice_lengths_A": [8.031, 8.031, 5.629], "face": "(0001)", "cells_in_the_ending": 1, "outer_planes_before_relaxing": "Hf₂N, Hf₃Al₃ at 1.4 Å, Hf₂N at 2.8 Å", "on_the_relaxed_bare_face": "each element's outermost atom lies at a depth of 0.0 Å for Hf, 0.5 Å for N and 0.7 Å for Al", "note": "The lattice lengths are the unstrained crystal's, and the bare levels the strained film's.", "bare_work_function_eV": 3.18}, "fit": "2 cells of Hf₅Al₃N(0001) on 2 of PrNbO₄(22-1), with [11-20] along [102], in 105.4 Å² and 234 atoms; the film is strained by −1.4% and −4.3% in the plane and +2.3% along its normal", "values": {"electron_barrier_eV": 0.69, "hole_barrier_eV": 4.55, "work_of_separation_J_per_m2": 2.34, "shortest_distance_across_A": 1.96, "interface_dipole_eV": -0.07}, "standard_errors": {}, "definitions": {"electron_barrier_eV": "The substrate's conduction edge less the Fermi level.", "hole_barrier_eV": "The Fermi level less the substrate's valence edge.", "work_of_separation_J_per_m2": "The energy to part the interface into two relaxed slabs, with the film still strained.", "shortest_distance_across_A": "The shortest distance between an atom of the substrate and one of the film.", "interface_dipole_eV": "How far joining raises the film's levels against the substrate's, from where a common vacuum level puts them."}, "search": ["the learned potential PET-MAD, with D3's dispersion, relaxed 32 placings of 2 pairs of endings, and has a work of separation of 2.21 J/m² for this one", "PrNbO₄ ends, before relaxing and in one cell of its face, in O, O₃ at 1.1 Å, Pr₂Nb₂ at 1.7 Å, O₃ at 2.3 Å", "Hf₅Al₃N ends, before relaxing and in one cell of its face, in Hf₂N, Hf₃Al₃ at 1.4 Å, Hf₂N at 2.8 Å", "the potential has no spin, and was given La in place of Pr"], "other_endings": ["in the same DFT with Hf₅Al₃N ending in Hf₃Al₃, Hf₂N at 1.4 Å, Hf₃Al₃ at 2.8 Å, which ranks 0.74 J/m² behind: electron barrier 0.85 eV, hole barrier 4.39 eV, dipole +1.07 eV and work of separation 1.63 J/m², with a bare work function of 4.48 eV for Hf₅Al₃N and Al–O nearest across (its joined cell's furthest atom, of Al, moved 0.77 Å)"], "bonding": "shortest distance across 1.96 Å (N–Nb, the film's atom first); contacts within 1.17 times their covalent radii and 0.7 Å of both atoms' shortest: N–Nb 0.9 per nm² at 1.96 Å, Hf–O 8.5 per nm² at 1.99–2.40 Å, N–Pr 0.9 per nm² at 2.39 Å, Al–Pr 0.9 per nm² at 3.58 Å", "structure": {"cell_A": [[-0.237, 7.799, 0.0], [-13.517, 0.0, 0.0], [0.0, 0.0, 46.08]], "symbols": "O O O O Nb Pr Pr Nb O O O O O O O O Nb Pr Pr Nb O O O O O O O O Nb Pr Pr Nb O O O O O O O O Nb Pr Pr Nb O O O O O O O O Nb Pr Pr Nb O O O O O O O O Nb Pr Pr Nb O O O O O O O O Nb Pr Pr Nb O O O O O O O O Nb Pr Pr Nb O O O O O O O O Nb Pr Pr Nb O O O O O O O O Nb Pr Pr Nb O O O O O O O O Nb Pr Pr Nb O O O O O O O O Nb Pr Pr Nb O O O O Hf Hf Hf Al Al Al Hf Hf N Hf Hf Hf Al Al Al Hf Hf N Hf Hf Hf Al Al Al Hf Hf N Hf Hf Hf Al Al Al Hf Hf N Hf Hf Hf Al Al Al Hf Hf N Hf Hf Hf Al Al Al Hf Hf N Hf Hf Hf Al Al Al Hf Hf N Hf Hf Hf Al Al Al Hf Hf N Hf Hf Hf Al Al Al Hf Hf N Hf Hf Hf Al Al Al Hf Hf N", "substrate_atoms": 144, "positions_from_the_learned_potential_A": [[-5.73, 5.95, 6.53], [-0.52, 0.71, 7.45], [-3.03, 6.45, 7.6], [-3.07, 1.98, 7.75], [-2.16, 0.34, 8.15], [-5.44, 2.09, 8.22], [-2.16, 4.28, 8.27], [-5.35, 6.05, 8.22], [-4.5, 4.34, 8.62], [-4.7, 0.06, 8.92], [-0.33, 5.66, 8.94], [-0.67, 2.66, 9.53], [-1.94, 0.06, 9.98], [-2.57, 4.61, 10.54], [-4.87, 2.53, 10.57], [-5.08, 5.93, 10.93], [-4.29, 4.25, 11.2], [-0.79, 6.25, 11.25], [-3.94, 0.37, 11.34], [-0.48, 2.35, 11.36], [-6.41, 0.68, 11.77], [-6.64, 4.04, 11.97], [-2.2, 2.08, 11.98], [-2.77, 6.66, 12.68], [-4.07, 4.02, 13.03], [-4.4, 0.85, 13.69], [-6.93, 6.6, 13.69], [-0.21, 2.22, 13.96], [-6.13, 0.53, 14.27], [-2.66, 2.49, 14.36], [-6.03, 4.44, 14.41], [-2.56, 6.39, 14.5], [-1.72, 4.71, 14.82], [-1.76, 0.32, 15.09], [-4.29, 6.07, 15.09], [-4.62, 2.9, 15.75], [-5.92, 0.27, 16.09], [-6.49, 4.9, 16.76], [-2.02, 2.85, 16.76], [-2.3, 6.26, 17.02], [-1.46, 4.58, 17.34], [-4.75, 6.53, 17.43], [-1.12, 0.68, 17.48], [-4.42, 2.64, 17.57], [-3.58, 0.95, 17.89], [-3.85, 4.37, 18.16], [-6.14, 2.32, 18.16], [-6.71, 6.95, 18.82], [-1.25, 4.31, 19.16], [-1.67, 1.14, 19.93], [-4.21, 6.92, 19.95], [-4.14, 2.57, 20.16], [-3.39, 0.87, 20.55], [-6.63, 2.8, 20.54], [-3.18, 4.78, 20.54], [-6.44, 6.76, 20.62], [-5.67, 5.02, 21.15], [-5.7, 0.67, 21.19], [-1.38, 6.36, 21.29], [-1.67, 3.32, 21.88], [-3.18, 0.64, 22.39], [-3.64, 5.32, 22.94], [-6.02, 3.08, 23.02], [-6.12, 6.77, 23.27], [-5.46, 4.98, 23.29], [-1.86, 6.89, 23.57], [-5.04, 1.2, 24.11], [-1.43, 3.11, 23.69], [-0.75, 1.31, 24.16], [-1.39, 4.78, 24.64], [-3.14, 2.85, 24.44], [-5.05, 4.65, 25.21], [-12.49, 5.95, 6.53], [-7.28, 0.71, 7.45], [-9.79, 6.45, 7.6], [-9.83, 1.98, 7.75], [-8.91, 0.34, 8.15], [-12.2, 2.09, 8.22], [-8.92, 4.28, 8.27], [-12.11, 6.05, 8.22], [-11.26, 4.34, 8.62], [-11.45, 0.06, 8.92], [-7.09, 5.66, 8.94], [-7.42, 2.66, 9.53], [-8.7, 0.06, 9.98], [-9.33, 4.61, 10.54], [-11.63, 2.53, 10.57], [-11.84, 5.93, 10.93], [-11.05, 4.25, 11.2], [-7.55, 6.25, 11.25], [-10.69, 0.37, 11.34], [-7.24, 2.35, 11.36], [-13.17, 0.68, 11.77], [-13.4, 4.04, 11.97], [-8.96, 2.08, 11.98], [-9.53, 6.66, 12.68], [-10.83, 4.02, 13.03], [-11.16, 0.85, 13.69], [-13.69, 6.6, 13.69], [-6.97, 2.22, 13.96], [-12.88, 0.53, 14.27], [-9.42, 2.49, 14.36], [-12.79, 4.44, 14.41], [-9.32, 6.39, 14.5], [-8.48, 4.71, 14.82], [-8.52, 0.32, 15.09], [-11.05, 6.07, 15.09], [-11.38, 2.9, 15.75], [-12.68, 0.27, 16.09], [-13.25, 4.9, 16.76], [-8.78, 2.85, 16.76], [-9.05, 6.26, 17.02], [-8.22, 4.58, 17.34], [-11.51, 6.53, 17.43], [-7.88, 0.68, 17.48], [-11.18, 2.64, 17.57], [-10.34, 0.95, 17.89], [-10.61, 4.37, 18.16], [-12.9, 2.32, 18.16], [-13.47, 6.95, 18.82], [-8.01, 4.31, 19.16], [-8.37, 1.14, 19.87], [-10.93, 6.91, 19.89], [-10.92, 2.5, 20.13], [-10.08, 0.82, 20.43], [-13.35, 2.78, 20.44], [-9.97, 4.72, 20.62], [-13.19, 6.66, 20.62], [-12.4, 4.97, 20.88], [-12.5, 0.59, 21.34], [-8.16, 6.37, 21.24], [-8.58, 3.24, 21.98], [-9.9, 0.52, 22.25], [-10.41, 5.14, 23.23], [-12.81, 3.44, 23.49], [-12.97, 6.52, 23.51], [-11.99, 5.04, 24.2], [-8.66, 6.82, 23.49], [-11.78, 1.05, 23.7], [-8.24, 2.95, 23.83], [-7.62, 1.17, 24.32], [-7.58, 4.81, 24.1], [-9.95, 2.4, 24.47], [-10.79, 7.38, 25.18], [-10.13, 4.02, 38.81], [-4.87, 2.78, 38.8], [-6.32, 0.13, 38.83], [-7.58, 2.57, 39.55], [-4.98, 5.64, 39.19], [-9.0, 6.5, 39.06], [-9.26, 1.12, 37.86], [-7.2, 4.76, 37.85], [-4.83, 1.0, 37.54], [-6.41, 1.89, 36.13], [-11.67, 3.12, 36.12], [-10.2, 5.8, 36.11], [-8.93, 3.33, 36.17], [-11.54, 0.3, 36.29], [-7.79, 7.17, 36.36], [-7.17, 4.93, 34.8], [-9.31, 0.96, 34.8], [-4.81, 1.0, 34.72], [-10.11, 4.01, 33.31], [-4.85, 2.77, 33.31], [-6.3, 0.11, 33.32], [-7.57, 2.57, 33.31], [-4.94, 5.63, 33.31], [-8.97, 6.49, 33.31], [-9.31, 0.99, 31.87], [-7.18, 4.9, 31.87], [-4.81, 1.0, 31.87], [-6.42, 1.9, 30.52], [-11.66, 3.11, 30.44], [-10.21, 5.79, 30.39], [-8.97, 3.32, 30.51], [-11.52, 0.29, 30.33], [-7.79, 7.2, 30.35], [-7.27, 4.76, 29.01], [-9.26, 1.12, 28.86], [-4.85, 1.0, 29.14], [-10.16, 4.05, 27.57], [-4.89, 2.73, 27.79], [-6.31, 0.1, 27.7], [-7.62, 2.68, 27.28], [-4.94, 5.64, 27.94], [-8.92, 6.47, 27.58], [-9.23, 0.94, 25.91], [-6.96, 5.0, 26.09], [-4.85, 1.02, 26.47], [-3.25, 0.12, 38.81], [-11.75, 6.68, 38.8], [-13.2, 4.02, 38.83], [-0.94, 6.47, 39.55], [-11.62, 1.74, 39.19], [-2.12, 2.6, 39.06], [-2.62, 5.02, 37.86], [-0.33, 0.86, 37.85], [-11.71, 4.9, 37.54], [-13.29, 5.79, 36.13], [-5.03, 7.02, 36.12], [-3.32, 1.9, 36.11], [-2.29, 7.23, 36.17], [-4.9, 4.2, 36.29], [-0.92, 3.27, 36.36], [-0.29, 1.03, 34.8], [-2.67, 4.86, 34.8], [-11.69, 4.9, 34.72], [-3.23, 0.11, 33.31], [-11.72, 6.67, 33.31], [-13.18, 4.01, 33.32], [-0.93, 6.47, 33.31], [-11.58, 1.73, 33.31], [-2.1, 2.59, 33.31], [-2.67, 4.89, 31.87], [-0.3, 1.0, 31.87], [-11.68, 4.9, 31.87], [-13.25, 5.78, 30.41], [-5.02, 7.03, 30.51], [-3.31, 1.89, 30.51], [-2.3, 7.23, 30.53], [-4.87, 4.19, 30.37], [-0.88, 3.28, 30.34], [-0.34, 0.79, 28.94], [-2.53, 5.06, 28.91], [-11.71, 4.92, 28.94], [-3.26, 0.13, 27.58], [-11.7, 6.74, 27.23], [-13.21, 4.01, 27.63], [-1.06, 6.47, 27.1], [-11.64, 1.72, 27.53], [-2.15, 2.63, 27.84], [-3.07, 4.49, 25.88], [-0.54, 1.18, 26.2], [-11.74, 4.81, 26.11]], "relaxed_positions_A": [[-5.73, 5.95, 6.53], [-0.52, 0.71, 7.45], [-3.03, 6.45, 7.6], [-3.07, 1.98, 7.75], [-2.16, 0.34, 8.15], [-5.44, 2.09, 8.22], [-2.16, 4.28, 8.27], [-5.35, 6.05, 8.22], [-4.5, 4.34, 8.62], [-4.7, 0.06, 8.92], [-0.33, 5.66, 8.94], [-0.67, 2.66, 9.53], [-1.94, 0.06, 9.98], [-2.57, 4.61, 10.54], [-4.87, 2.53, 10.57], [-5.08, 5.93, 10.93], [-4.29, 4.25, 11.2], [-0.79, 6.25, 11.25], [-3.94, 0.37, 11.34], [-0.48, 2.35, 11.36], [-6.41, 0.68, 11.77], [-6.64, 4.04, 11.97], [-2.2, 2.08, 11.98], [-2.77, 6.66, 12.68], [-4.07, 4.02, 13.03], [-4.4, 0.85, 13.69], [-6.93, 6.6, 13.69], [-0.21, 2.22, 13.96], [-6.13, 0.53, 14.27], [-2.66, 2.49, 14.36], [-6.03, 4.44, 14.41], [-2.56, 6.39, 14.5], [-1.72, 4.71, 14.82], [-1.76, 0.32, 15.09], [-4.29, 6.07, 15.09], [-4.62, 2.9, 15.75], [-5.92, 0.27, 16.09], [-6.49, 4.9, 16.76], [-2.02, 2.85, 16.76], [-2.3, 6.26, 17.02], [-1.46, 4.58, 17.34], [-4.75, 6.53, 17.43], [-1.12, 0.68, 17.48], [-4.42, 2.64, 17.57], [-3.58, 0.95, 17.89], [-3.85, 4.37, 18.16], [-6.14, 2.32, 18.16], [-6.71, 6.95, 18.82], [-1.25, 4.31, 19.16], [-1.65, 1.16, 19.88], [-4.17, 6.89, 19.91], [-4.13, 2.55, 20.15], [-3.37, 0.84, 20.53], [-6.64, 2.77, 20.54], [-3.17, 4.73, 20.54], [-6.45, 6.75, 20.63], [-5.68, 4.97, 21.08], [-5.69, 0.67, 21.15], [-1.43, 6.36, 21.18], [-1.63, 3.35, 21.89], [-3.17, 0.62, 22.36], [-3.66, 5.26, 22.89], [-5.99, 3.03, 22.98], [-6.15, 6.73, 23.09], [-5.48, 4.93, 23.2], [-1.84, 6.82, 23.47], [-5.09, 1.1, 24.03], [-1.45, 3.07, 23.73], [-0.75, 1.21, 24.01], [-1.47, 4.77, 24.6], [-3.16, 2.76, 24.44], [-5.11, 4.68, 25.13], [-12.49, 5.95, 6.53], [-7.28, 0.71, 7.45], [-9.79, 6.45, 7.6], [-9.83, 1.98, 7.75], [-8.91, 0.34, 8.15], [-12.2, 2.09, 8.22], [-8.92, 4.28, 8.27], [-12.11, 6.05, 8.22], [-11.26, 4.34, 8.62], [-11.45, 0.06, 8.92], [-7.09, 5.66, 8.94], [-7.42, 2.66, 9.53], [-8.7, 0.06, 9.98], [-9.33, 4.61, 10.54], [-11.63, 2.53, 10.57], [-11.84, 5.93, 10.93], [-11.05, 4.25, 11.2], [-7.55, 6.25, 11.25], [-10.69, 0.37, 11.34], [-7.24, 2.35, 11.36], [-13.17, 0.68, 11.77], [-13.4, 4.04, 11.97], [-8.96, 2.08, 11.98], [-9.53, 6.66, 12.68], [-10.83, 4.02, 13.03], [-11.16, 0.85, 13.69], [-13.69, 6.6, 13.69], [-6.97, 2.22, 13.96], [-12.88, 0.53, 14.27], [-9.42, 2.49, 14.36], [-12.79, 4.44, 14.41], [-9.32, 6.39, 14.5], [-8.48, 4.71, 14.82], [-8.52, 0.32, 15.09], [-11.05, 6.07, 15.09], [-11.38, 2.9, 15.75], [-12.68, 0.27, 16.09], [-13.25, 4.9, 16.76], [-8.78, 2.85, 16.76], [-9.05, 6.26, 17.02], [-8.22, 4.58, 17.34], [-11.51, 6.53, 17.43], [-7.88, 0.68, 17.48], [-11.18, 2.64, 17.57], [-10.34, 0.95, 17.89], [-10.61, 4.37, 18.16], [-12.9, 2.32, 18.16], [-13.47, 6.95, 18.82], [-8.01, 4.31, 19.16], [-8.33, 1.14, 19.81], [-10.88, 6.89, 19.84], [-10.91, 2.5, 20.09], [-10.06, 0.82, 20.38], [-13.35, 2.78, 20.46], [-9.97, 4.69, 20.61], [-13.2, 6.64, 20.62], [-12.39, 4.95, 20.8], [-12.49, 0.61, 21.26], [-8.2, 6.37, 21.15], [-8.55, 3.22, 21.94], [-9.87, 0.56, 22.19], [-10.36, 5.03, 23.12], [-12.77, 3.44, 23.45], [-12.97, 6.47, 23.27], [-11.95, 5.07, 24.12], [-8.69, 6.77, 23.41], [-11.83, 1.02, 23.57], [-8.3, 2.89, 23.82], [-7.68, 1.12, 24.25], [-7.56, 4.77, 23.97], [-10.0, 2.34, 24.5], [-10.75, 7.24, 24.8], [-10.27, 3.9, 38.72], [-5.01, 2.66, 38.71], [-6.46, 0.0, 38.74], [-7.72, 2.45, 39.46], [-5.12, 5.52, 39.1], [-9.14, 6.38, 38.97], [-9.4, 1.0, 37.77], [-7.34, 4.64, 37.76], [-4.97, 0.88, 37.45], [-6.55, 1.76, 36.04], [-11.81, 3.0, 36.03], [-10.34, 5.67, 36.02], [-9.07, 3.21, 36.08], [-11.68, 0.18, 36.2], [-7.93, 7.05, 36.27], [-7.31, 4.81, 34.71], [-9.45, 0.84, 34.71], [-4.95, 0.88, 34.63], [-10.25, 3.89, 33.22], [-4.99, 2.65, 33.22], [-6.44, -0.01, 33.23], [-7.71, 2.45, 33.22], [-5.08, 5.51, 33.22], [-9.11, 6.36, 33.22], [-9.45, 0.87, 31.78], [-7.32, 4.77, 31.78], [-4.95, 0.87, 31.78], [-6.55, 1.77, 30.44], [-11.8, 2.98, 30.36], [-10.34, 5.66, 30.36], [-9.11, 3.2, 30.44], [-11.66, 0.16, 30.21], [-7.94, 7.07, 30.25], [-7.42, 4.59, 28.9], [-9.35, 1.04, 28.76], [-4.98, 0.87, 29.08], [-10.3, 3.91, 27.52], [-5.01, 2.61, 27.75], [-6.44, -0.05, 27.62], [-7.75, 2.58, 27.15], [-5.08, 5.5, 27.93], [-9.07, 6.35, 27.58], [-9.45, 0.77, 25.84], [-7.04, 4.91, 25.98], [-5.09, 0.95, 26.41], [-3.39, -0.0, 38.72], [-11.89, 6.56, 38.71], [-13.34, 3.9, 38.74], [-1.08, 6.35, 39.46], [-11.76, 1.62, 39.1], [-2.26, 2.48, 38.97], [-2.76, 4.9, 37.77], [-0.47, 0.74, 37.76], [-11.85, 4.78, 37.45], [-13.43, 5.66, 36.04], [-5.17, 6.9, 36.03], [-3.46, 1.77, 36.02], [-2.43, 7.1, 36.08], [-5.04, 4.08, 36.2], [-1.06, 3.15, 36.27], [-0.43, 0.91, 34.71], [-2.81, 4.74, 34.71], [-11.83, 4.77, 34.63], [-3.37, -0.01, 33.22], [-11.86, 6.55, 33.22], [-13.32, 3.89, 33.23], [-1.07, 6.34, 33.22], [-11.72, 1.61, 33.22], [-2.24, 2.46, 33.22], [-2.81, 4.77, 31.78], [-0.44, 0.88, 31.78], [-11.83, 4.77, 31.78], [-13.41, 5.66, 30.39], [-5.17, 6.9, 30.46], [-3.44, 1.77, 30.44], [-2.46, 7.11, 30.48], [-5.03, 4.07, 30.29], [-1.04, 3.17, 30.24], [-0.53, 0.65, 28.87], [-2.64, 4.98, 28.82], [-11.85, 4.78, 28.89], [-3.41, 0.03, 27.61], [-11.91, 6.54, 27.43], [-13.39, 3.89, 27.5], [-1.22, 6.42, 26.98], [-11.77, 1.56, 27.49], [-2.28, 2.53, 27.8], [-3.15, 4.46, 25.83], [-0.64, 1.13, 26.09], [-11.84, 4.8, 26.06]], "largest_force_eV_per_A": 0.071}, "notes_on_the_results": {"warnings": ["The joined cell has rearranged, moving an atom of O in PrNbO₄ by 2.9 Å, and another search could end elsewhere.", "The crystals have begun to react or mix, and the values include that. These atoms have lost at least half of their shortest bonds to their own crystal, and are bonded to the other: 1 O of PrNbO₄ (from Nb to Hf)."]}, "run_times": ["structure search with the learned potential PET-MAD and D3 (234 atoms): 715 s on 16 vCPUs (AMD EPYC).", "r²SCAN+rVV10 potentials and edges of a bulk crystal in our DFT code (12 atoms): 7 s on 16 vCPUs (AMD EPYC).", "HSE06 band edges of a bulk crystal in our DFT code (12 atoms): 40 s on 16 vCPUs (AMD EPYC).", "r²SCAN+rVV10 relaxation of a slab in our DFT code, 5 runs (90 to 234 atoms): 191 to 2,283 s each on 16 vCPUs (Intel Xeon).", "r²SCAN+rVV10 single point of a slab in our DFT code, 2 runs (234 atoms): 441 to 514 s each on 60 vCPUs (Intel Xeon).", "r²SCAN+rVV10 single point of a slab in our DFT code, 3 runs (90 to 144 atoms): 135 to 244 s each on 16 vCPUs (Intel Xeon)."]}